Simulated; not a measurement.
{"material": "I4/mmm Ca₄Bi₂O(001) on I4₁/amd LuVO₄(110)", "family": "junctions of semiconductors and insulators", "design": {"substrate": "LuVO4", "film": "Ca4Bi2O", "fit": 1}, "method": "One abrupt interface between two stoichiometric slabs in vacuum, at 0 K, with the film strained to the substrate. Indices are on the axes of each space group's standard setting. Each crystal was relaxed beforehand in r²SCAN+rVV10 in VASP. The learned potential PET-MAD ranked its faces and endings, and with D3 chose the arrangement, and but for magnetic metals and some other magnets set the film's thinning and inner displacements and each slab's far face, which DFT holds as they are. r²SCAN+rVV10 in our DFT code (PAW, 480 eV, dipole correction) relaxed up to 6 Å on each side of the interface, and the same atoms of each slab alone, for up to three pairs of endings. The values are those of the pair with the highest work of separation less the cost of its two cuts, which is the potential's less what the bare slabs gain in DFT. Band edges are those of the unstrained bulk crystals in HSE06, plus any spin–orbit shift from r²SCAN in VASP, lined up by the atoms' potentials in each slab's middle, and followed to the interface along any field there.", "check_against_measurements": {"summary": "The valence offsets were compared with published measurements on 103 pairs, whatever face was measured, and the conduction offsets on 40, many of them derived from measured gaps. They were 0.91 and 0.93 eV off (root mean square). Half of the valence offsets were within 0.38 eV, but 19 missed by over 1 eV, and the worst by 3.9 eV. Sorted afterwards, those with a face that is said to be made neutral by a partly filled plane, or with a warning of a field, did no better than predicting no change, and those with a gap of over 6 eV were about 1.2 eV off. The work and the dipole are unchecked. About a fifth of the library was added after this comparison: most of its magnets, ordered alloys and semimetals, every crystal of over 24 atoms, and those with Pr, Nd or a noble gas.", "properties": {"valence offset": {"bar": "missed, with a mean error in a change of 0.92 eV, against a bar of 0.35 and 1.76 for predicting no change", "least_change_taken_as_resolved": "0.95 eV"}, "conduction offset": {"bar": "missed, with a mean error in a change of 0.70 eV, against a bar of 0.35 and 1.42 for predicting no change", "least_change_taken_as_resolved": "0.95 eV"}}}, "known_limit": "Where our DFT code holds a lanthanide's 4f shell in the core, it uses pslibrary's PAW files with an added f projector. That projector was set by agreement with VASP, so a repeat in VASP isn't wholly independent. Our DFT code often warns that a k-mesh, which is shifted off Γ, lacks the crystal's symmetry. For 107 bulk crystals with that warning, the HSE06 gaps were within 0.1 eV of VASP's. Its effect on the slabs is untested.", "warnings": ["The 4f electrons of Lu are held in the core, as for a trivalent atom, by pslibrary's PAW files with an added f projector that was set by agreement with VASP.", "Nothing tests how far the two crystals would react in time, or whether this interface could be grown. Other faces, endings or oxygen contents can give very different values."], "caution": "Some of these results are doubtful; see the notes after them.", "substrate": {"formula": "LuVO4", "space_group": "I4_1/amd", "lattice_lengths_A": [6.945, 6.945, 6.195], "face": "(110)", "cells_in_the_ending": 1, "outer_planes_before_relaxing": "O₂, LuV at 0.9 Å, O₂ at 1.9 Å, O₂ at 2.5 Å", "on_the_relaxed_bare_face": "each element's outermost atom lies at a depth of 0.0 Å for O, 0.9 Å for V and 1.1 Å for Lu", "hse06_gap_eV": 4.42, "r2scan_rvv10_gap_without_spin_orbit_coupling_eV": 3.26, "spin_orbit_coupling_included": true, "bare_ionisation_energy_eV": 8.89, "bare_electron_affinity_eV": 4.47}, "film": {"formula": "Ca4Bi2O", "space_group": "I4/mmm", "lattice_lengths_A": [4.722, 4.722, 16.466], "face": "(001)", "cells_in_the_ending": 1, "outer_planes_before_relaxing": "Ca, Bi at 0.4 Å, Ca₂O at 2.7 Å", "on_the_relaxed_bare_face": "each element's outermost atom lies at a depth of 0.0 Å for Ca, 0.2 Å for Bi and 2.5 Å for O", "note": "The lattice lengths are the unstrained crystal's, and the bare levels the strained film's.", "hse06_gap_eV": 0.92, "r2scan_rvv10_gap_without_spin_orbit_coupling_eV": 1.15, "spin_orbit_coupling_included": true, "bare_ionisation_energy_eV": 3.6, "bare_electron_affinity_eV": 2.68}, "fit": "4 cells of Ca₄Bi₂O(001) on 3 of LuVO₄(110), with [100] along [1-10], in 91.3 Å² and 228 atoms; the film is strained by +4.0% and −1.6% in the plane and −0.3% along its normal", "values": {"valence_offset_eV": 4.59, "conduction_offset_eV": 1.1, "work_of_separation_J_per_m2": 0.69, "shortest_distance_across_A": 2.29, "interface_dipole_eV": -0.69, "alignment": "a broken gap (type III), with the lower conduction edge in LuVO₄ and the higher valence edge in Ca₄Bi₂O"}, "standard_errors": {"valence_offset_eV": 0.2, "conduction_offset_eV": 0.2, "interface_dipole_eV": 0.2}, "definitions": {"valence_offset_eV": "The film's valence edge less the substrate's.", "conduction_offset_eV": "The film's conduction edge less the substrate's.", "work_of_separation_J_per_m2": "The energy to part the interface into two relaxed slabs, with the film still strained.", "shortest_distance_across_A": "The shortest distance between an atom of the substrate and one of the film.", "interface_dipole_eV": "How far joining raises the film's levels against the substrate's, from where a common vacuum level puts them.", "standard_errors": "Rough allowances for tied endings, a field in a slab, charge in r²SCAN's bands or a semimetal's gap on the k-mesh. They aren't statistical, and leave out the method's own error."}, "search": ["the learned potential PET-MAD, with D3's dispersion, relaxed 32 placings, and has a work of separation of 0.81 J/m² for this one", "LuVO₄ ends, before relaxing and in one cell of its face, in O₂, LuV at 0.9 Å, O₂ at 1.9 Å, O₂ at 2.5 Å", "Ca₄Bi₂O ends, before relaxing and in one cell of its face, in Ca, Bi at 0.4 Å, Ca₂O at 2.7 Å"], "other_endings": [], "bonding": "shortest distance across 2.29 Å (Ca–O, the film's atom first); contacts within 1.17 times their covalent radii and 0.7 Å of both atoms' shortest: Ca–O 6.6 per nm² at 2.29–2.34 Å, Bi–V 1.1 per nm² at 3.09 Å, Bi–Lu 3.3 per nm² at 3.62–3.84 Å", "structure": {"cell_A": [[-8.308, 5.24, 0.0], [-0.803, -10.479, 0.0], [0.0, 0.0, 57.6]], "symbols": "O O Lu V O O O O Lu V O O O O Lu V O O O O Lu V O O O O Lu V O O O O Lu V O O O O Lu V O O O O Lu V O O O O Lu V O O O O Lu V O O O O Lu V O O O O Lu V O O O O Lu V O O O O Lu V O O O O Lu V O O O O Lu V O O O O Lu V O O O O Lu V O O O O Lu V O O O O Lu V O O O O Lu V O O O O Lu V O O O O Lu V O O O O Lu V O O Ca Bi Ca Ca O Bi Ca Ca Bi Ca Ca O Bi Ca Ca Bi Ca Ca O Bi Ca Ca Bi Ca Ca O Bi Ca Ca Bi Ca Ca O Bi Ca Ca Bi Ca Ca O Bi Ca Ca Bi Ca Ca O Bi Ca Ca Bi Ca Ca O Bi Ca Ca Bi Ca Ca O Bi Ca Ca Bi Ca Ca O Bi Ca Ca Bi Ca Ca O Bi Ca Ca Bi Ca Ca O Bi Ca", "substrate_atoms": 144, "positions_from_the_learned_potential_A": [[-7.12, 1.16, 7.29], [-4.49, -1.16, 7.29], [-0.4, -5.24, 8.4], [-4.55, -2.62, 8.15], [-8.48, 2.28, 9.11], [-3.14, -2.27, 9.12], [-1.92, -4.82, 9.86], [-1.38, -0.41, 9.87], [-1.65, -2.62, 10.72], [-3.3, -5.24, 10.78], [-3.5, -3.84, 11.7], [-8.1, 3.83, 11.69], [-2.7, -1.41, 12.32], [-0.6, -3.83, 12.31], [-4.56, -2.62, 13.24], [-0.4, -5.24, 13.24], [-4.27, -0.43, 14.17], [-7.34, 0.43, 14.17], [-0.28, -2.19, 14.77], [-3.02, -3.05, 14.77], [-3.3, -5.24, 15.7], [-1.65, -2.62, 15.7], [-1.85, -1.2, 16.63], [-1.45, -4.04, 16.63], [-6.86, 1.2, 17.23], [-4.75, -1.2, 17.23], [-8.71, 0.0, 18.16], [-4.56, -2.62, 18.16], [-8.42, 2.19, 19.08], [-3.19, -2.19, 19.08], [-1.94, -4.81, 19.69], [-1.37, -0.43, 19.69], [-1.65, -2.62, 20.61], [-3.3, -5.24, 20.61], [-3.51, -3.82, 21.55], [-8.08, 3.84, 21.57], [-2.75, -1.43, 22.31], [-0.66, -3.85, 22.14], [-4.56, -2.62, 23.02], [-8.71, -0.0, 23.06], [-4.45, -0.62, 24.12], [-7.33, 0.56, 23.94], [-0.19, -2.09, 24.52], [-2.34, -3.53, 25.39], [-3.01, -5.55, 25.71], [-0.91, -2.78, 25.91], [-1.29, -1.27, 26.65], [-7.91, 1.53, 26.63], [-2.12, -9.32, 7.29], [-6.99, 4.08, 7.29], [-2.9, 0.0, 8.4], [-7.06, 2.62, 8.15], [-3.48, -8.2, 9.11], [-5.64, 2.97, 9.12], [-4.43, 0.42, 9.86], [-4.69, -5.65, 9.87], [-4.96, -7.86, 10.72], [-5.8, -0.0, 10.78], [-6.0, 1.4, 11.7], [-3.1, -6.65, 11.69], [-6.0, -6.65, 12.32], [-3.1, 1.41, 12.31], [-7.06, 2.62, 13.24], [-2.9, 0.0, 13.24], [-7.58, -5.67, 14.17], [-1.54, 0.43, 14.17], [-3.59, -7.43, 14.77], [-5.52, 2.19, 14.77], [-5.81, 0.0, 15.7], [-4.96, -7.86, 15.7], [-5.16, -6.44, 16.63], [-3.95, 1.2, 16.63], [-1.85, -9.28, 17.23], [-7.26, 4.04, 17.23], [-2.9, 0.0, 18.16], [-7.06, 2.62, 18.16], [-3.42, -8.29, 19.08], [-5.69, 3.05, 19.08], [-4.44, 0.43, 19.69], [-4.67, -5.67, 19.69], [-4.15, 2.62, 20.61], [-5.81, 0.0, 20.61], [-6.0, 1.43, 21.52], [-3.1, -6.68, 21.52], [-5.85, -6.63, 22.31], [-3.25, 1.38, 22.3], [-6.93, 2.66, 23.07], [-3.09, -0.04, 23.24], [-7.39, -5.64, 24.15], [-1.73, 0.4, 24.16], [-3.57, -7.63, 24.97], [-5.55, 2.38, 24.98], [-6.11, 0.31, 25.72], [-4.16, 2.62, 25.97], [-4.99, -6.13, 26.49], [-4.12, 0.89, 26.49], [-4.62, -4.08, 7.29], [-1.98, -6.4, 7.29], [-6.21, -5.24, 8.4], [-2.05, -7.86, 8.15], [-5.98, -2.96, 9.11], [-0.64, -7.51, 9.12], [-7.73, -4.82, 9.86], [-7.19, -0.41, 9.87], [-7.46, -2.62, 10.72], [-9.11, -5.24, 10.78], [-1.0, -9.08, 11.7], [-5.6, -1.41, 11.69], [-8.51, -1.41, 12.32], [-6.41, -3.83, 12.31], [-2.05, -7.86, 13.24], [-6.21, -5.24, 13.24], [-1.77, -5.67, 14.17], [-4.84, -4.81, 14.17], [-6.09, -2.19, 14.77], [-8.83, -3.05, 14.77], [-9.11, -5.24, 15.7], [-7.46, -2.62, 15.7], [-7.66, -1.2, 16.63], [-7.26, -4.04, 16.63], [-4.36, -4.04, 17.23], [-2.25, -6.44, 17.23], [-6.21, -5.24, 18.16], [-2.05, -7.86, 18.16], [-5.92, -3.05, 19.08], [-0.69, -7.43, 19.08], [-7.74, -4.81, 19.69], [-7.17, -0.43, 19.69], [-7.46, -2.62, 20.61], [-9.11, -5.24, 20.61], [-1.03, -9.08, 21.57], [-5.6, -1.42, 21.55], [-8.44, -1.39, 22.14], [-6.36, -3.81, 22.31], [-2.18, -7.9, 23.07], [-6.02, -5.2, 23.24], [-1.78, -5.8, 23.94], [-4.66, -4.62, 24.13], [-6.79, -1.71, 25.39], [-8.93, -3.16, 24.53], [-0.0, -0.0, 25.33], [-8.21, -2.45, 25.91], [-1.22, -6.77, 26.63], [-7.83, -3.97, 26.66], [-5.81, -4.58, 50.31], [-0.01, 0.0, 50.18], [-6.24, 3.93, 47.8], [-7.88, -3.27, 47.82], [-5.81, -4.58, 47.87], [-0.01, 0.0, 45.5], [-5.81, -4.58, 45.14], [-0.01, -0.0, 42.27], [-5.8, -4.58, 41.91], [-7.88, -3.28, 39.6], [-6.24, 3.93, 39.6], [-0.01, 0.0, 39.6], [-5.81, -4.58, 37.29], [-0.01, 0.0, 36.93], [-5.81, -4.59, 34.06], [-0.01, 0.0, 33.7], [-7.03, -6.52, 31.41], [-7.81, -3.27, 31.44], [-5.79, -4.56, 31.74], [-0.01, 0.0, 29.3], [-3.08, -0.5, 27.97], [-1.65, -7.2, 50.31], [-4.17, 2.62, 50.18], [-2.09, 1.31, 47.8], [-3.73, -5.89, 47.82], [-1.65, -7.2, 47.87], [-4.17, 2.62, 45.5], [-1.65, -7.2, 45.14], [-4.17, 2.62, 42.27], [-1.65, -7.2, 41.91], [-3.73, -5.9, 39.6], [-2.09, 1.31, 39.6], [-4.17, 2.62, 39.6], [-1.65, -7.2, 37.29], [-4.17, 2.62, 36.93], [-1.65, -7.21, 34.06], [-4.16, 2.62, 33.7], [-2.1, 1.28, 31.42], [-3.77, -5.85, 31.41], [-1.64, -7.2, 31.42], [-4.16, 2.62, 29.15], [-7.55, 1.94, 28.86], [-7.48, 1.97, 50.31], [-2.49, -3.93, 50.18], [-0.42, -5.24, 47.8], [-1.25, -1.96, 47.82], [-7.48, 1.97, 47.87], [-2.49, -3.93, 45.5], [-7.48, 1.97, 45.14], [-2.49, -3.93, 42.27], [-7.48, 1.97, 41.91], [-1.25, -1.97, 39.6], [-0.41, -5.24, 39.6], [-2.49, -3.93, 39.6], [-7.48, 1.97, 37.29], [-2.49, -3.93, 36.93], [-7.48, 1.96, 34.06], [-2.49, -3.93, 33.7], [-0.41, -5.24, 31.45], [-1.32, -1.96, 31.44], [-7.49, 1.96, 31.42], [-2.6, -3.96, 28.98], [-6.03, -4.74, 27.97], [-3.33, -0.65, 50.31], [-6.65, -1.31, 50.18], [-4.57, -2.62, 47.8], [-5.41, 0.66, 47.82], [-3.33, -0.65, 47.87], [-6.65, -1.31, 45.5], [-3.33, -0.65, 45.14], [-6.64, -1.31, 42.27], [-3.32, -0.65, 41.91], [-5.4, 0.65, 39.6], [-4.57, -2.62, 39.6], [-6.64, -1.31, 39.6], [-3.33, -0.65, 37.29], [-6.65, -1.31, 36.93], [-3.33, -0.66, 34.06], [-6.64, -1.31, 33.7], [-4.56, -2.62, 31.3], [-5.35, 0.61, 31.41], [-3.34, -0.68, 31.74], [-6.53, -1.28, 28.98], [-1.57, -7.18, 28.86]], "relaxed_positions_A": [[-7.12, 1.16, 7.29], [-4.49, -1.16, 7.29], [-0.4, -5.24, 8.4], [-4.55, -2.62, 8.15], [-8.48, 2.28, 9.11], [-3.14, -2.27, 9.12], [-1.92, -4.82, 9.86], [-1.38, -0.41, 9.87], [-1.65, -2.62, 10.72], [-3.3, -5.24, 10.78], [-3.5, -3.84, 11.7], [-8.1, 3.83, 11.69], [-2.7, -1.41, 12.32], [-0.6, -3.83, 12.31], [-4.56, -2.62, 13.24], [-0.4, -5.24, 13.24], [-4.27, -0.43, 14.17], [-7.34, 0.43, 14.17], [-0.28, -2.19, 14.77], [-3.02, -3.05, 14.77], [-3.3, -5.24, 15.7], [-1.65, -2.62, 15.7], [-1.85, -1.2, 16.63], [-1.45, -4.04, 16.63], [-6.86, 1.2, 17.23], [-4.75, -1.2, 17.23], [-8.71, 0.0, 18.16], [-4.56, -2.62, 18.16], [-8.42, 2.19, 19.08], [-3.19, -2.19, 19.08], [-1.94, -4.81, 19.69], [-1.37, -0.43, 19.69], [-1.65, -2.62, 20.61], [-3.3, -5.24, 20.61], [-3.5, -3.8, 21.52], [-8.09, 3.83, 21.55], [-2.76, -1.44, 22.24], [-0.69, -3.87, 22.09], [-4.56, -2.62, 22.97], [-8.71, -0.0, 23.02], [-4.44, -0.63, 24.05], [-7.34, 0.6, 23.89], [-0.17, -2.06, 24.48], [-2.32, -3.58, 25.32], [-2.99, -5.58, 25.66], [-0.93, -2.79, 25.84], [-1.32, -1.27, 26.56], [-7.9, 1.54, 26.56], [-2.12, -9.32, 7.29], [-6.99, 4.08, 7.29], [-2.9, 0.0, 8.4], [-7.06, 2.62, 8.15], [-3.48, -8.2, 9.11], [-5.64, 2.97, 9.12], [-4.43, 0.42, 9.86], [-4.69, -5.65, 9.87], [-4.96, -7.86, 10.72], [-5.8, -0.0, 10.78], [-6.0, 1.4, 11.7], [-3.1, -6.65, 11.69], [-6.0, -6.65, 12.32], [-3.1, 1.41, 12.31], [-7.06, 2.62, 13.24], [-2.9, 0.0, 13.24], [-7.58, -5.67, 14.17], [-1.54, 0.43, 14.17], [-3.59, -7.43, 14.77], [-5.52, 2.19, 14.77], [-5.81, 0.0, 15.7], [-4.96, -7.86, 15.7], [-5.16, -6.44, 16.63], [-3.95, 1.2, 16.63], [-1.85, -9.28, 17.23], [-7.26, 4.04, 17.23], [-2.9, 0.0, 18.16], [-7.06, 2.62, 18.16], [-3.42, -8.29, 19.08], [-5.69, 3.05, 19.08], [-4.44, 0.43, 19.69], [-4.67, -5.67, 19.69], [-4.15, 2.62, 20.61], [-5.81, 0.0, 20.61], [-5.99, 1.44, 21.51], [-3.12, -6.68, 21.51], [-5.88, -6.63, 22.25], [-3.23, 1.39, 22.25], [-6.91, 2.69, 23.07], [-3.08, -0.05, 23.18], [-7.41, -5.62, 24.08], [-1.71, 0.38, 24.08], [-3.54, -7.63, 24.93], [-5.58, 2.39, 24.93], [-6.13, 0.35, 25.66], [-4.16, 2.62, 25.92], [-4.96, -6.11, 26.4], [-4.16, 0.87, 26.4], [-4.62, -4.08, 7.29], [-1.98, -6.4, 7.29], [-6.21, -5.24, 8.4], [-2.05, -7.86, 8.15], [-5.98, -2.96, 9.11], [-0.64, -7.51, 9.12], [-7.73, -4.82, 9.86], [-7.19, -0.41, 9.87], [-7.46, -2.62, 10.72], [-9.11, -5.24, 10.78], [-1.0, -9.08, 11.7], [-5.6, -1.41, 11.69], [-8.51, -1.41, 12.32], [-6.41, -3.83, 12.31], [-2.05, -7.86, 13.24], [-6.21, -5.24, 13.24], [-1.77, -5.67, 14.17], [-4.84, -4.81, 14.17], [-6.09, -2.19, 14.77], [-8.83, -3.05, 14.77], [-9.11, -5.24, 15.7], [-7.46, -2.62, 15.7], [-7.66, -1.2, 16.63], [-7.26, -4.04, 16.63], [-4.36, -4.04, 17.23], [-2.25, -6.44, 17.23], [-6.21, -5.24, 18.16], [-2.05, -7.86, 18.16], [-5.92, -3.05, 19.08], [-0.69, -7.43, 19.08], [-7.74, -4.81, 19.69], [-7.17, -0.43, 19.69], [-7.46, -2.62, 20.61], [-9.11, -5.24, 20.61], [-1.02, -9.07, 21.55], [-5.61, -1.44, 21.52], [-8.42, -1.37, 22.09], [-6.35, -3.8, 22.24], [-2.2, -7.93, 23.08], [-6.03, -5.19, 23.18], [-1.78, -5.84, 23.89], [-4.67, -4.61, 24.06], [-6.8, -1.66, 25.32], [-8.95, -3.18, 24.48], [-0.0, 0.0, 25.3], [-8.19, -2.44, 25.85], [-1.22, -6.78, 26.56], [-7.8, -3.96, 26.57], [-5.8, -4.58, 50.2], [-0.01, 0.0, 50.07], [-6.24, 3.93, 47.69], [-7.88, -3.27, 47.71], [-5.81, -4.58, 47.76], [-0.01, 0.0, 45.39], [-5.8, -4.58, 45.03], [-0.01, 0.0, 42.16], [-5.8, -4.58, 41.8], [-7.88, -3.27, 39.49], [-6.24, 3.93, 39.5], [-0.01, 0.0, 39.49], [-5.8, -4.58, 37.19], [-0.01, 0.0, 36.83], [-5.8, -4.58, 33.96], [-0.01, 0.0, 33.6], [-7.05, -6.51, 31.32], [-7.8, -3.28, 31.33], [-5.79, -4.57, 31.62], [-0.01, 0.0, 29.14], [-3.1, -0.52, 27.89], [-1.65, -7.2, 50.2], [-4.16, 2.62, 50.07], [-2.09, 1.31, 47.69], [-3.73, -5.89, 47.71], [-1.65, -7.2, 47.76], [-4.16, 2.62, 45.39], [-1.65, -7.2, 45.03], [-4.16, 2.62, 42.16], [-1.65, -7.2, 41.8], [-3.72, -5.89, 39.49], [-2.09, 1.31, 39.5], [-4.16, 2.62, 39.49], [-1.65, -7.2, 37.19], [-4.16, 2.62, 36.83], [-1.65, -7.2, 33.96], [-4.16, 2.62, 33.6], [-2.08, 1.27, 31.32], [-3.77, -5.84, 31.3], [-1.64, -7.2, 31.3], [-4.16, 2.62, 29.01], [-7.58, 1.95, 28.79], [-7.48, 1.97, 50.2], [-2.49, -3.93, 50.07], [-0.41, -5.24, 47.69], [-1.25, -1.96, 47.71], [-7.48, 1.97, 47.76], [-2.49, -3.93, 45.39], [-7.48, 1.97, 45.03], [-2.49, -3.93, 42.16], [-7.48, 1.97, 41.8], [-1.25, -1.96, 39.49], [-0.41, -5.24, 39.5], [-2.49, -3.93, 39.49], [-7.48, 1.97, 37.19], [-2.49, -3.93, 36.83], [-7.48, 1.97, 33.96], [-2.48, -3.93, 33.6], [-0.41, -5.24, 31.35], [-1.32, -1.95, 31.33], [-7.49, 1.96, 31.3], [-2.59, -3.96, 28.87], [-6.02, -4.72, 27.89], [-3.33, -0.65, 50.2], [-6.64, -1.31, 50.07], [-4.57, -2.62, 47.69], [-5.4, 0.66, 47.71], [-3.33, -0.65, 47.76], [-6.64, -1.31, 45.39], [-3.33, -0.65, 45.03], [-6.64, -1.31, 42.16], [-3.32, -0.65, 41.8], [-5.4, 0.66, 39.49], [-4.56, -2.62, 39.5], [-6.64, -1.31, 39.49], [-3.33, -0.65, 37.19], [-6.64, -1.31, 36.83], [-3.32, -0.65, 33.96], [-6.64, -1.31, 33.6], [-4.56, -2.62, 31.21], [-5.35, 0.6, 31.3], [-3.33, -0.67, 31.62], [-6.53, -1.27, 28.87], [-1.55, -7.18, 28.79]], "largest_force_eV_per_A": 0.054}, "notes_on_the_results": {"warnings": ["The slab of Ca₄Bi₂O carries a field, by which its levels are put 0.29 eV higher at the interface than in its middle. The values are less sure for that.", "In r²SCAN's narrower gaps the two crystals' bands overlap, so charge that passes between them may make the offsets too small.", "The joined cell has rearranged, moving an atom of O in LuVO₄ by 1.9 Å, and another search could end elsewhere.", "The crystals have begun to react or mix, and the values include that. These atoms have lost at least half of their shortest bonds to their own crystal, and are bonded to the other: 2 Ca of Ca₄Bi₂O (from O to O)."]}, "run_times": ["structure search with the learned potential PET-MAD and D3 (228 atoms): 474 s on 16 vCPUs (AMD EPYC).", "r²SCAN+rVV10 potentials and edges of a bulk crystal in our DFT code (12 atoms): 6 s on 16 vCPUs (AMD EPYC).", "HSE06 band edges of a bulk crystal in our DFT code (12 atoms): 53 s on 16 vCPUs (AMD EPYC).", "r²SCAN+rVV10 potentials and edges of a bulk crystal in our DFT code (7 atoms): 9 s on 16 vCPUs (Intel Xeon).", "HSE06 band edges of a bulk crystal in our DFT code (7 atoms): 7 s on 16 vCPUs (AMD EPYC).", "r²SCAN+rVV10 relaxation of a slab in our DFT code, 2 runs (144 to 228 atoms): 887 to 6,763 s each on 16 vCPUs (AMD EPYC).", "r²SCAN+rVV10 single point of a slab in our DFT code (228 atoms): 1,069 s on 60 vCPUs (Intel Xeon).", "r²SCAN+rVV10 single point of a slab in our DFT code (144 atoms): 586 s on 16 vCPUs (Intel Xeon).", "r²SCAN+rVV10 relaxation of a slab in our DFT code (84 atoms): 92 s on 16 vCPUs (AMD EPYC).", "r²SCAN+rVV10 single point of a slab in our DFT code (84 atoms): 74 s on 16 vCPUs (AMD EPYC)."]}